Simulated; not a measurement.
{"film": "amorphous InGaZnO₄ of low density (5.53 g/cm³)", "defect": "one added O", "method": "Plane-wave PAW DFT in our DFT code, at the one k-point (¼, ¼, ¼) and at the film's own fixed lattice. r²SCAN found the structures, with the middle of a smooth cutoff at 330 eV in the searches and then at 540 eV. HSE06, DD-PBE0 and HISS are single points at those structures, at 510 eV. DD-PBE0 has 1/ε∞ = 0.292 of exact exchange, by the film's calculated ε∞, and HISS is a double range-separated hybrid. An even number of electrons was relaxed without spin, and then tested for a lower magnetic state in r²SCAN, but in the hybrids only at a peroxide's saddles with a narrow gap. \"HSE06, relaxed\" is no single point, but has each structure converged again in HSE06. At each charge DFT relaxed starting structures about the site. Where a first round of those gave a form of the wanted sort, with an even number of electrons, a learned potential proposed more. The lowest form of that sort was taken, which needn't be the lowest in the cell. Where hops were searched, it then settled, step by step, into any lower minimum that it reaches with its charge kept, either over less than 0.2 eV or, if that minimum is no hop away, by a way no higher than its lowest hop. The film wasn't annealed about it. At −2 the added O is an oxide ion like the rest, and is taken to be the one that is left over when all O are matched to the perfect film's sites by the least movement. At 0 two O are bonded, as a peroxide. The first starts lay within about 3.5 Å of the chosen O, and were followed wherever they relaxed to. The charge −1, which has one hole within 4.2 Å of the added O, was searched from their forms. A single hole counts as trapped if two atoms have at least 0.45 of its spin in r²SCAN, by Hirshfeld's moments. r²SCAN tends to spread a hole, and to distort the film too little about it. It may find none where a hybrid would, and the hybrids' single points may bind one too weakly. That, or a missed form, would make the correlation energy U too low. So a hole was also relaxed in HSE06 directly, with the metals pushed back from one O near the defect, and the spin set there. It began from r²SCAN's lowest minimum, or from the form with no hole, and r²SCAN's starts may include its result. In \"HSE06, relaxed\", levels and comparisons between sites take the lower of the two forms, unless that hole went over 4.2 Å away. Where it's over 0.1 eV the lower, those comparisons leave out the other methods' values that involve this charge, as a film's means always do. They leave out those values in every method where HSE06's hole didn't stay at the defect, and r²SCAN's lies over 0.2 eV above one that spread or went elsewhere. A hop moves the defect by over 1.5 Å, or changes which anions are bonded to each other. It keeps its charge all the way, and in r²SCAN has a barrier back of at least 0.15 eV. Ways on which the charge leaves for a band weren't aimed at, and don't count. An oxide ion often moves by pushing on the next, so any O within 3 Å of it may make that move. But where the spare's own place moves no more than 1.5 Å, it's called a rearrangement, and isn't ranked among the ion's hops. A peroxide's paths were searched without spin, so a lower one on which its two holes part would be missed. A hop's barrier is r²SCAN's highest saddle over the start, with no zero-point energy or correction for images. Where it has several, those within 0.1 eV of that one were tested too, and some lower ones, as where its prefactor is large. So was every saddle at which a peroxide's bond is over 1.6 Å long, or shared with a third O, as the hybrids raise those. Its rate adds the waiting time over any of them that lengthens the wait by a quarter or more in some method. An untested one may still be the slowest. A rate is along that one way, and counts no time in any minimum but the start. A hop's end may fall further. A single hop may be undone, so these aren't the activation energies of diffusion. Rates are from harmonic transition-state theory with quantum modes and no thermal expansion, times Skodje and Truhlar's tunnelling factor for a parabolic barrier. A prefactor is one saddle's rate divided by exp(−barrier/kT), so it includes the zero-point energy, which the barrier leaves out. Every method's rate has r²SCAN's prefactor, in which any other mode within 15 cm⁻¹ of zero counts as 15. A hop is a site's lowest of its sort in r²SCAN, even where the defect would sooner ionise. A site has no value where none of that sort was converged, and may have none where its search suggests a lower one, so those that have one needn't be typical. Nor has it one in a method in which the hop is shallow, with a filled level at its start or a counted saddle over the conduction edge or within 0.3 eV of it. Of a site's hops that end with the same sort of bonds among anions, only the lowest counts, and none does where a lower way was left unjoined. Two sites that lead to one form and hop count once. Each quantity is over the sites that have it in all the methods shown, if there are at least four, and a method that lacks over a fifth of its sites isn't shown. Any groups are by the metals about the defect's anion at the start.", "film's_making": "The film is modelled by 8 cubic, periodic and stoichiometric cells of 168 atoms, with no surface and no hydrogen of their own. A learned potential cooled each from a melt, at 10 K/ps from 1,900 to 700 K, in a swollen box that it then released, which left it less dense, with wider voids. r²SCAN relaxed the cells to zero pressure, though a cube keeps a shear stress of about 1 GPa, and aged them: it put a vacancy (neutral, and +2) or a proton at each O, or a hydride beside each metal atom, relaxed, undid that and relaxed again, and kept any form that was over 0.04 eV lower with no O–O or metal–metal bond. A wider search can still find lower ones. A sputtered or ALD film isn't made so, and its structure may differ.", "known_errors": {"hops": "At 14 sites of seven such defects in two compositions, r²SCAN's search was repeated with about twice the starts and paths. Two, of F and Cl in an O's place, found lower starts and hadn't ended. Of the others' 14 lowest barriers, eight stayed within 0.05 eV, and six fell, by 3 to 23%, so a lower hop is often missed. Converged again in cells four times as large, in r²SCAN at the lower cutoff, 13 barriers moved by 0.06 eV (root mean square; 4% of their mean), and one of them by about 20%. Another, which moves 26 atoms, didn't converge there. At the same structures, 94 r²SCAN barriers, none of them O₂'s, differed in VASP by 0.05 eV (root mean square; 4% of their mean), and the oxide ion's by 9%. Against the RPA at the same structures, 131 barriers of F, Cl, N₂ and the oxide ion differed by 8% in r²SCAN, 4% in HSE06, 5% in DD-PBE0 and 14% in HISS (root mean squares, over their mean of 1.3 eV). But 31 of a peroxide were on average 5% under the RPA's in r²SCAN, and 28% over it in HSE06, 33% in DD-PBE0 and 55% in HISS. These defects' prefactors weren't tested, and nor was the harmonic approximation."}, "lab_check": {"hops": "We know of no measured barrier or rate that is surely this defect's, so these values are unchecked."}, "density_g/cm³": 5.53, "sites": "16 in 8 cells, each an O that was chosen at random, apart from its cell's others", "of_which_are_in_a_lower_form_of_their_cell,_to_which_the_defect_led,_and_needn't_be_typical": 1, "sites_at_which_a_hop_was_found,_by_charge": {"−2": 16, "0": 16}, "the barrier of the lowest hop found at charge −2 (the spare oxide ion moves on), in eV": {"sites": 15, "mean": {"r²SCAN": 1.03, "HSE06": 1.05, "DD-PBE0": 1.07, "HISS": 1.12, "HSE06, relaxed": 1.06}, "standard_deviation": {"HSE06": 0.35, "DD-PBE0": 0.37, "HSE06, relaxed": 0.36}, "most": {"r²SCAN": 1.57, "HSE06": 1.58, "DD-PBE0": 1.61, "HISS": 1.69, "HSE06, relaxed": 1.59}, "note": "At 5 of them, in some method and with electrons at the conduction edge, the defect may sooner change its charge."}, "log10 of the rate per second of the lowest hop found at charge −2 (the spare oxide ion moves on), at 100 °C": {"sites": 15, "mean": {"r²SCAN": -1.0, "HSE06": -1.5, "DD-PBE0": -1.8, "HISS": -2.8, "HSE06, relaxed": -1.5}, "standard_deviation": {"r²SCAN": 4.3, "HSE06": 4.3, "DD-PBE0": 4.2, "HISS": 4.4, "HSE06, relaxed": 4.3}}, "log10 of the rate per second of the lowest hop found at charge −2 (the spare oxide ion moves on), at 250 °C": {"sites": 15, "mean": {"r²SCAN": 2.9, "HSE06": 2.6, "DD-PBE0": 2.4, "HISS": 1.7, "HSE06, relaxed": 2.6}, "standard_deviation": {"r²SCAN": 3.0, "HSE06": 3.0, "DD-PBE0": 3.0, "HISS": 3.1, "HSE06, relaxed": 3.0}}, "log10 of the rate per second of the lowest hop found at charge −2 (the spare oxide ion moves on), at 400 °C": {"sites": 15, "mean": {"r²SCAN": 5.1, "HSE06": 4.9, "DD-PBE0": 4.7, "HISS": 4.2, "HSE06, relaxed": 4.9}, "standard_deviation": {"r²SCAN": 2.3, "HSE06": 2.3, "DD-PBE0": 2.3, "HISS": 2.3, "HSE06, relaxed": 2.3}}, "the barrier of the lowest hop found at charge 0 (the O–O bond passes to another pair of O), in eV": {"sites": 16, "mean": {"r²SCAN": 1.15, "HSE06": 1.55, "DD-PBE0": 1.65, "HISS": 1.9, "HSE06, relaxed": 1.55}, "standard_deviation": {"r²SCAN": 0.2, "HSE06": 0.21, "DD-PBE0": 0.22, "HISS": 0.24, "HSE06, relaxed": 0.21}, "least": {"r²SCAN": 0.81, "HSE06": 1.17, "DD-PBE0": 1.26, "HISS": 1.48, "HSE06, relaxed": 1.17}, "most": {"r²SCAN": 1.5, "HSE06": 1.88, "DD-PBE0": 2.01, "HISS": 2.29, "HSE06, relaxed": 1.88}, "note": "At 16 of them, in some method and with electrons at the conduction edge, the defect may sooner change its charge."}, "log10 of the rate per second of the lowest hop found at charge 0 (the O–O bond passes to another pair of O), at 100 °C": {"sites": 16, "mean": {"r²SCAN": -2.0, "HSE06": -7.5, "DD-PBE0": -8.9, "HISS": -12.2, "HSE06, relaxed": -7.4}, "standard_deviation": {"r²SCAN": 2.7, "HSE06": 2.9, "DD-PBE0": 2.9, "HISS": 3.2, "HSE06, relaxed": 2.9}}, "log10 of the rate per second of the lowest hop found at charge 0 (the O–O bond passes to another pair of O), at 250 °C": {"sites": 16, "mean": {"r²SCAN": 2.3, "HSE06": -1.6, "DD-PBE0": -2.6, "HISS": -4.9, "HSE06, relaxed": -1.5}, "standard_deviation": {"r²SCAN": 1.9, "HSE06": 2.1, "DD-PBE0": 2.1, "HISS": 2.3, "HSE06, relaxed": 2.1}}, "log10 of the rate per second of the lowest hop found at charge 0 (the O–O bond passes to another pair of O), at 400 °C": {"sites": 16, "mean": {"r²SCAN": 4.7, "HSE06": 1.7, "DD-PBE0": 0.9, "HISS": -0.9, "HSE06, relaxed": 1.8}, "standard_deviation": {"r²SCAN": 1.5, "HSE06": 1.6, "DD-PBE0": 1.7, "HISS": 1.8, "HSE06, relaxed": 1.7}}}